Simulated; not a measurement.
{"series": "Thermal ALD on Rh(111) with O3 and then H2", "what_changes": "the metal's precursor", "about": "These values are gathered from the members' own records, and the series may have further members that aren't given here. A pair of members is compared in the methods that have both. The methods disagree on it if two put it in opposite orders, each by more than any stated margin, and it's otherwise too close to tell if one is within that margin. Signs are counted likewise. A percentage is null where the mean size is within the margin. Agreement between methods doesn't show that they're right.", "quantities": [{"quantity": "the lowest temperature at which the film grows, limited or not, in K", "methods_and_checks": ["Our own mean-field simulations of thermal ALD on one face of the film, every 25 °C from 50 to 650 °C, with rate constants from plane-wave DFT: rev-vdW-DF2's structures and vibrations, and each functional's single points. Doses are 10 Pa of the precursor for 2 s and 100 Pa of each co-reactant for 10 s. optB88-vdW is close kin to rev-vdW-DF2, and RPBE has no dispersion, which can give a molecule a false barrier to landing. The model has only the film's own surface and buries free carbon only where a quantity says so, so it can miss the decomposition that ends a real window. It assumes that by-products never return, so that an uphill cycle can run, that a dose of Si or B limits itself, and that just one layer of a compound film can react in a cycle, and mixes freely. It also assumes that H and a co-reactant's own species don't crowd the precursor's, though in DFT's layers they do. Many windows rest on that, so a note gives rev-vdW-DF2's value with shared crowding where it differs. Each cycle has its own list of steps, whose choice can change a carbon-bearing precursor's growth hundreds of times, and decide whether there is any. A full layer can jam, since a step's products need their whole size in it, which can give a false lack of growth. Growth counts as the film's where it's near its composition, the precursor doesn't go on depositing with its residues, and no one foreign solid stays favoured, with over one atom a nm² of its foreign elements on the face, through all the doses (in unlimited growth, the precursor's) of the last cycle, or of most of the last ones where they swing. One usually is after some dose, so a real film may be impure. Growth doesn't count as self-limited where a longer dose of the precursor, or of a co-reactant with Al or Zn, was found to raise the deposit steeply, to several layers. All four functionals put every checked deposition from a halide, a carbonyl or RuO4 too far uphill, by about half of its enthalpy's mean size, so a lack of growth, or etching, may be false even where they agree. This model missed our pass mark against published processes (70% of each outcome right, and temperatures within 50 K, better than guessing their median and 75% in order). So did an earlier version, whose cases guided its changes. It ran at its own doses, on flat faces, and is fitted to no case, but wasn't built blind to any. Growth counted, self-limited or not, at any temperature that the paper tried, unless one foreign solid stayed favoured. The figures are rev-vdW-DF2's. Its new cases are too few for a pass. Of 6 processes that grew the metal, it grew it in 3, but all of those are just old cases with one more dose. In 6 that grew an oxide or a nitride, it grew no metal, but nothing else either. For 7 precursors, its temperatures of decomposition were a mean 219 K from the published ones (42% of the absolute temperature; +162 K with its sign), or 120 K (23%; +40 K) if their carbon can become graphite, against 85 K for guessing their median. Many of the published ones are only upper bounds, and one is disputed. On the old cases, which are no test of the changes, it grew the metal in 19 of the 24 that did (RPBE in 4, and rev-vdW-DF2 in 2 if every adsorbate crowds every other), and wrongly in 3 of the 11 that didn't. It was off by 78 K (16%; +58 K) in 18 lowest reported temperatures of growth, against 47 K for guessing, and by 267 K (50%; +255 K) in 8 of decomposition, or 126 K (24%; +37 K) with graphite, against 86 K. Temperatures outside 50 to 650 °C count as those ends, and without graphite 9 of the 15 precursors didn't decompose below 650 °C. Most of the processes that grew the metal burn the ligands of Ru, Rh or Ir, and none confirms the model's growth from a chloride, or of a silicide or an aluminide. The model also missed our pass mark on published processes for Co, Cu, Ni, Pt, W and four nitrides, with no silicide or aluminide among them. They were listed beforehand, but the model was then changed after runs on closely related cycles, and a few weren't calculated. In rev-vdW-DF2 it grew the metal in 13 of 15 that did (7 if every adsorbate crowds every other, and 4 in RPBE), though two of those were only a Cu precursor's own decomposition. The count stayed at 13 until more of nitrogen's steps were added, which made it 14, but that came after these results had been seen, so the gain is no test. It grew the metal in just 2 of 12 more that had been set aside as poorer tests. It grew a conducting nitride in 2 of 10 that did, and only from 450 °C. Of 28 that gave an oxide, another nitride or nothing, it wrongly grew the conductor in 11 (4 with that crowding), and nothing in 14. With O₂ or O₃ as the only co-reactant, all 12 processes of Co, Cu, Ni and W really gave oxides, but it gave the metal in 7. It was off by a mean 122 K (23% of the absolute temperature; +89 K with its sign) in 11 lowest reported temperatures of growth, most of all on the nitrides, against 79 K for guessing their median. In 11 temperatures of decomposition, many only bounds and none on Cu or Ni, it was off by 264 K (51%; +264 K), or 135 K (26%; +84 K) with graphite, against 66 K. Those figures count as 650 °C the 2 that didn't grow below that, and the 7 that didn't decompose (1 with graphite)."], "members": [{"member": "Rh(C2H4)2(acac)", "note": "None up to 923 K in RPBE. Perhaps lower in rev-vdW-DF2. With shared crowding, 548 K. At 225 °C rev-vdW-DF2 favours solid C after Rh(C2H4)2(acac), by 1.02 eV an atom; and RhO2 after O3, by 1.27 eV an atom. The model keeps such atoms on top, for another dose to remove, so a real film may be less pure, or that solid. Its outcome depends on steps whose tops weren't found. The precursor's carbon has no sink in the model's main runs, so any that stays shuts the face, and limits the growth by assumption. A lack of deposition by the precursor alone, or a window's upper end, is therefore no sign that it's stable. In the other limit, if its carbon can also become graphite with no barrier, which may be too easy, the precursor alone first goes on depositing at 150 °C in rev-vdW-DF2. Only bare C atoms and chains become graphite, so any other fragments can jam the face, and delay that by over 100 K. A functional was run so long at one temperature at most, so growth may start late at others too. At 75 °C in r²SCAN+rVV10 the cycles don't settle, but swing, and their mean is given. Such swings need the model's uniform layer, and may not be real.", "rev-vdW-DF2": 323.0, "r²SCAN+rVV10": 348.0, "optB88-vdW": 373.0}, {"member": "Rh(C2H4)2Cp", "note": "None up to 923 K in RPBE. With shared crowding, 573 K. The model keeps such atoms on top, for another dose to remove, so a real film may be less pure, or that solid. The precursor's carbon has no sink in the model's main runs, so any that stays shuts the face, and limits the growth by assumption. A lack of deposition by the precursor alone, or a window's upper end, is therefore no sign that it's stable. Only bare C atoms and chains become graphite, so any other fragments can jam the face, and delay that by over 100 K.", "rev-vdW-DF2": 373.0, "r²SCAN+rVV10": 373.0, "optB88-vdW": 373.0}, {"member": "Rh(CH2CHCH2)(CO)2", "note": "With shared crowding, none. The model keeps such atoms on top, for another dose to remove, so a real film may be less pure, or that solid. The precursor's carbon has no sink in the model's main runs, so any that stays shuts the face, and limits the growth by assumption. A lack of deposition by the precursor alone, or a window's upper end, is therefore no sign that it's stable. Only bare C atoms and chains become graphite, so any other fragments can jam the face, and delay that by over 100 K.", "rev-vdW-DF2": 348.0, "r²SCAN+rVV10": 348.0, "optB88-vdW": 373.0, "RPBE": 348.0}, {"member": "Rh(CH2CHCH2)3", "note": "With shared crowding, 548 K. The cycles already deposit from 398 K in optB88-vdW (solid C), and only the favouring of that solid keeps this from counting. How much of it would form wasn't calculated. The model keeps such atoms on top, for another dose to remove, so a real film may be less pure, or that solid. Its outcome depends on steps whose tops weren't found. As the precursor lands, a ligand already lets go of much of its hold on the metal, so its binding includes that, and its first barriers aren't those of the whole molecule. Whether a search finds such a form is partly chance, and can make similar precursors' binding differ by over 2 eV. The precursor's carbon has no sink in the model's main runs, so any that stays shuts the face, and limits the growth by assumption. A lack of deposition by the precursor alone, or a window's upper end, is therefore no sign that it's stable. Only bare C atoms and chains become graphite, so any other fragments can jam the face, and delay that by over 100 K. Such swings need the model's uniform layer, and may not be real.", "rev-vdW-DF2": 373.0, "r²SCAN+rVV10": 348.0, "optB88-vdW": 448.0, "RPBE": 398.0}, {"member": "Rh(CH2CHCHCH2)Cp", "note": "With shared crowding, 598 K. The model keeps such atoms on top, for another dose to remove, so a real film may be less pure, or that solid. As the precursor lands, a ligand already lets go of much of its hold on the metal, so its binding includes that, and its first barriers aren't those of the whole molecule. Whether a search finds such a form is partly chance, and can make similar precursors' binding differ by over 2 eV. The precursor's carbon has no sink in the model's main runs, so any that stays shuts the face, and limits the growth by assumption. A lack of deposition by the precursor alone, or a window's upper end, is therefore no sign that it's stable. In the other limit, if its carbon can also become graphite with no barrier, which may be too easy, the precursor alone first goes on depositing at 450 °C in rev-vdW-DF2. Only bare C atoms and chains become graphite, so any other fragments can jam the face, and delay that by over 100 K.", "rev-vdW-DF2": 373.0, "r²SCAN+rVV10": 373.0, "optB88-vdW": 423.0, "RPBE": 398.0}, {"member": "Rh(EtCp)(CO)2", "note": "With shared crowding, 498 K. The model keeps such atoms on top, for another dose to remove, so a real film may be less pure, or that solid. The precursor's carbon has no sink in the model's main runs, so any that stays shuts the face, and limits the growth by assumption. A lack of deposition by the precursor alone, or a window's upper end, is therefore no sign that it's stable. Only bare C atoms and chains become graphite, so any other fragments can jam the face, and delay that by over 100 K.", "rev-vdW-DF2": 398.0, "r²SCAN+rVV10": 398.0, "optB88-vdW": 398.0, "RPBE": 373.0}, {"member": "Rh(EtCp)(chd)", "note": "None up to 923 K in RPBE. With shared crowding, 498 K. The model keeps such atoms on top, for another dose to remove, so a real film may be less pure, or that solid. The precursor's carbon has no sink in the model's main runs, so any that stays shuts the face, and limits the growth by assumption. A lack of deposition by the precursor alone, or a window's upper end, is therefore no sign that it's stable. Only bare C atoms and chains become graphite, so any other fragments can jam the face, and delay that by over 100 K.", "rev-vdW-DF2": 373.0, "r²SCAN+rVV10": 398.0, "optB88-vdW": 398.0}, {"member": "Rh(EtCp)(cod)", "note": "None up to 923 K in RPBE. With shared crowding, 523 K. The model keeps such atoms on top, for another dose to remove, so a real film may be less pure, or that solid. The precursor's carbon has no sink in the model's main runs, so any that stays shuts the face, and limits the growth by assumption. A lack of deposition by the precursor alone, or a window's upper end, is therefore no sign that it's stable. Only bare C atoms and chains become graphite, so any other fragments can jam the face, and delay that by over 100 K. Such swings need the model's uniform layer, and may not be real.", "rev-vdW-DF2": 423.0, "r²SCAN+rVV10": 423.0, "optB88-vdW": 398.0}, {"member": "Rh(Me-amd)(CO)2", "note": "With shared crowding, none. The cycles already deposit from 423 K in optB88-vdW (solid C) and 398 K in RPBE (solid C), and only the favouring of that solid keeps this from counting. How much of it would form wasn't calculated. At 225 °C rev-vdW-DF2 favours solid C after Rh(Me-amd)(CO)2, by 1.06 eV an atom; and RhO2 after O3, by 1.27 eV an atom. The model keeps such atoms on top, for another dose to remove, so a real film may be less pure, or that solid. Its outcome depends on steps whose tops weren't found. The precursor's carbon has no sink in the model's main runs, so any that stays shuts the face, and limits the growth by assumption. A lack of deposition by the precursor alone, or a window's upper end, is therefore no sign that it's stable. Only bare C atoms and chains become graphite, so any other fragments can jam the face, and delay that by over 100 K. Growth counts as self-limited at 550 °C in RPBE, though it's unlimited at a lower temperature. Only thresholds tell the two apart, so it may still rise in step with the dose.", "rev-vdW-DF2": 448.0, "r²SCAN+rVV10": 448.0, "optB88-vdW": 448.0, "RPBE": 423.0}, {"member": "Rh(MeCp)(chd)", "note": "None up to 923 K in RPBE. With shared crowding, 498 K. The model keeps such atoms on top, for another dose to remove, so a real film may be less pure, or that solid. The precursor's carbon has no sink in the model's main runs, so any that stays shuts the face, and limits the growth by assumption. A lack of deposition by the precursor alone, or a window's upper end, is therefore no sign that it's stable. In the other limit, if its carbon can also become graphite with no barrier, which may be too easy, the precursor alone first goes on depositing at 375 °C in rev-vdW-DF2. Only bare C atoms and chains become graphite, so any other fragments can jam the face, and delay that by over 100 K.", "rev-vdW-DF2": 373.0, "r²SCAN+rVV10": 398.0, "optB88-vdW": 373.0}, {"member": "Rh(acac)(CO)2", "note": "Perhaps lower in rev-vdW-DF2 and RPBE. With shared crowding, 548 K. The model keeps such atoms on top, for another dose to remove, so a real film may be less pure, or that solid. The precursor's carbon has no sink in the model's main runs, so any that stays shuts the face, and limits the growth by assumption. A lack of deposition by the precursor alone, or a window's upper end, is therefore no sign that it's stable. In the other limit, if its carbon can also become graphite with no barrier, which may be too easy, the precursor alone first goes on depositing at 150 °C in rev-vdW-DF2. Only bare C atoms and chains become graphite, so any other fragments can jam the face, and delay that by over 100 K.", "rev-vdW-DF2": 323.0, "r²SCAN+rVV10": 348.0, "optB88-vdW": 348.0, "RPBE": 323.0}, {"member": "Rh(acac)(cod)", "note": "None up to 923 K in RPBE. With shared crowding, 573 K. The model keeps such atoms on top, for another dose to remove, so a real film may be less pure, or that solid. The precursor's carbon has no sink in the model's main runs, so any that stays shuts the face, and limits the growth by assumption. A lack of deposition by the precursor alone, or a window's upper end, is therefore no sign that it's stable. In the other limit, if its carbon can also become graphite with no barrier, which may be too easy, the precursor alone first goes on depositing at 375 °C in rev-vdW-DF2. Only bare C atoms and chains become graphite, so any other fragments can jam the face, and delay that by over 100 K. Such swings need the model's uniform layer, and may not be real.", "rev-vdW-DF2": 423.0, "r²SCAN+rVV10": 398.0, "optB88-vdW": 398.0}, {"member": "Rh(acac)3", "note": "None up to 923 K in RPBE. With shared crowding, 573 K. The model keeps such atoms on top, for another dose to remove, so a real film may be less pure, or that solid. The precursor's carbon has no sink in the model's main runs, so any that stays shuts the face, and limits the growth by assumption. A lack of deposition by the precursor alone, or a window's upper end, is therefore no sign that it's stable. In the other limit, if its carbon can also become graphite with no barrier, which may be too easy, the precursor alone first goes on depositing at 225 °C in rev-vdW-DF2. Only bare C atoms and chains become graphite, so any other fragments can jam the face, and delay that by over 100 K.", "rev-vdW-DF2": 398.0, "r²SCAN+rVV10": 423.0, "optB88-vdW": 398.0}, {"member": "Rh(cod)Cp", "note": "None up to 923 K in RPBE. With shared crowding, 598 K. At 300 °C rev-vdW-DF2 favours solid C after Rh(cod)Cp, by 0.87 eV an atom; and RhO2 after O3, by 1.18 eV an atom. The model keeps such atoms on top, for another dose to remove, so a real film may be less pure, or that solid. The precursor's carbon has no sink in the model's main runs, so any that stays shuts the face, and limits the growth by assumption. A lack of deposition by the precursor alone, or a window's upper end, is therefore no sign that it's stable. In the other limit, if its carbon can also become graphite with no barrier, which may be too easy, the precursor alone first goes on depositing at 375 °C in rev-vdW-DF2. Only bare C atoms and chains become graphite, so any other fragments can jam the face, and delay that by over 100 K. At 150 °C in rev-vdW-DF2; 150 °C in optB88-vdW the cycles don't settle, but swing, and their mean is given. Such swings need the model's uniform layer, and may not be real.", "rev-vdW-DF2": 448.0, "r²SCAN+rVV10": 448.0, "optB88-vdW": 423.0}, {"member": "Rh(hfac)(CO)2", "note": "Perhaps lower in rev-vdW-DF2. With shared crowding, 548 K. At 225 °C rev-vdW-DF2 favours solid C after Rh(hfac)(CO)2, by 0.74 eV an atom; and RhO2 after O3, by 1.27 eV an atom. The model keeps such atoms on top, for another dose to remove, so a real film may be less pure, or that solid. The precursor's carbon has no sink in the model's main runs, so any that stays shuts the face, and limits the growth by assumption. A lack of deposition by the precursor alone, or a window's upper end, is therefore no sign that it's stable. In the other limit, if its carbon can also become graphite with no barrier, which may be too easy, the precursor alone still stops up to 650 °C in rev-vdW-DF2. Other residues, or fragments that don't reach bare C, can still shut the face, so that is no sign of stability either.", "rev-vdW-DF2": 323.0, "r²SCAN+rVV10": 348.0, "optB88-vdW": 373.0, "RPBE": 373.0}, {"member": "RhCp(CO)2", "note": "With shared crowding, 398 K. The model keeps such atoms on top, for another dose to remove, so a real film may be less pure, or that solid. Its outcome depends on steps whose tops weren't found. The precursor's carbon has no sink in the model's main runs, so any that stays shuts the face, and limits the growth by assumption. A lack of deposition by the precursor alone, or a window's upper end, is therefore no sign that it's stable. In the other limit, if its carbon can also become graphite with no barrier, which may be too easy, the precursor alone first goes on depositing at 400 °C in rev-vdW-DF2. Only bare C atoms and chains become graphite, so any other fragments can jam the face, and delay that by over 100 K.", "rev-vdW-DF2": 373.0, "r²SCAN+rVV10": 373.0, "optB88-vdW": 373.0, "RPBE": 398.0}, {"member": "RhH(CO)4", "note": "Perhaps lower in rev-vdW-DF2, r²SCAN+rVV10, optB88-vdW and RPBE. With shared crowding, 548 K. At 75 °C rev-vdW-DF2 favours solid RhO2 after O3, by 1.46 eV an atom. The model keeps such atoms on top, for another dose to remove, so a real film may be less pure, or that solid. The precursor's carbon has no sink in the model's main runs, so any that stays shuts the face, and limits the growth by assumption. A lack of deposition by the precursor alone, or a window's upper end, is therefore no sign that it's stable. In the other limit, if its carbon can also become graphite with no barrier, which may be too easy, the precursor alone first goes on depositing at 75 °C in rev-vdW-DF2. Only bare C atoms and chains become graphite, so any other fragments can jam the face, and delay that by over 100 K.", "rev-vdW-DF2": 323.0, "r²SCAN+rVV10": 323.0, "optB88-vdW": 323.0, "RPBE": 323.0}, {"member": "RhH(PF3)4", "note": "None up to 923 K in RPBE. Perhaps lower in rev-vdW-DF2, r²SCAN+rVV10 and optB88-vdW. With shared crowding, none. Only thresholds tell the two apart, so it may still rise in step with the dose. ", "rev-vdW-DF2": 323.0, "r²SCAN+rVV10": 323.0, "optB88-vdW": 323.0}, {"member": "[RhCl(CO)2]2", "note": "Perhaps lower in rev-vdW-DF2. With shared crowding, 473 K. The model keeps such atoms on top, for another dose to remove, so a real film may be less pure, or that solid. The precursor's carbon has no sink in the model's main runs, so any that stays shuts the face, and limits the growth by assumption. A lack of deposition by the precursor alone, or a window's upper end, is therefore no sign that it's stable. Only bare C atoms and chains become graphite, so any other fragments can jam the face, and delay that by over 100 K. RhCl3 (which is assumed to be as volatile as RhI3) leaves as fast as its vapour pressure in the model allows at 475 to 650 °C in rev-vdW-DF2; 550 to 650 °C in r²SCAN+rVV10; 525 to 650 °C in optB88-vdW. That rate is an upper bound, and the pressure can be several powers of ten off, so any etching, onset or end of growth there is unsure. At 75 to 100 °C in rev-vdW-DF2 the cycles don't settle, but swing, and their mean is given. Such swings need the model's uniform layer, and may not be real. At 75 °C in optB88-vdW the face grows under a layer of RhCl3*, whose volatility is assumed and whose size is rough, so that growth may be false.", "rev-vdW-DF2": 323.0, "r²SCAN+rVV10": 373.0, "optB88-vdW": 348.0, "RPBE": 348.0}, {"member": "[RhCl(PF3)2]2", "note": "With shared crowding, 473 K. The model keeps such atoms on top, for another dose to remove, so a real film may be less pure, or that solid. RhCl3 (which is assumed to be as volatile as RhI3) leaves as fast as its vapour pressure in the model allows at 550 to 625 °C in r²SCAN+rVV10; 525 °C in optB88-vdW. That rate is an upper bound, and the pressure can be several powers of ten off, so any etching, onset or end of growth there is unsure. Such swings need the model's uniform layer, and may not be real.", "rev-vdW-DF2": 348.0, "r²SCAN+rVV10": 373.0, "optB88-vdW": 373.0, "RPBE": 348.0}], "agreement": {"all methods but RPBE": {"on_each_member's_sign": {"agree": 20, "disagree": 0}, "on_each_pair's_order": {"agree": 49, "disagree": 6, "too_close_to_tell": 135}}, "all methods": {"on_each_member's_sign": {"agree": 20, "disagree": 0}, "on_each_pair's_order": {"agree": 48, "disagree": 6, "too_close_to_tell": 136}}, "r²SCAN+rVV10 against rev-vdW-DF2": {"on_each_member's_sign": {"agree": 20, "disagree": 0}, "on_each_pair's_order": {"agree": 79, "disagree": 0, "too_close_to_tell": 111}, "mean_difference": 8.75, "mean_absolute_difference_as_percent_of_the_mean_size": 3.7, "mean_absolute_difference_in_changes_between_members_as_percent_of_their_mean_size": 41.5}, "optB88-vdW against rev-vdW-DF2": {"on_each_member's_sign": {"agree": 20, "disagree": 0}, "on_each_pair's_order": {"agree": 63, "disagree": 2}, "mean_difference": 13.8, "mean_absolute_difference_as_percent_of_the_mean_size": 5.7, "mean_absolute_difference_in_changes_between_members_as_percent_of_their_mean_size": 64.0}, "RPBE against rev-vdW-DF2": {"on_each_member's_sign": {"agree": 11, "disagree": 0}, "on_each_pair's_order": {"agree": 18, "disagree": 0, "too_close_to_tell": 37}, "mean_difference": 9.09, "mean_absolute_difference_as_percent_of_the_mean_size": 5.1, "mean_absolute_difference_in_changes_between_members_as_percent_of_their_mean_size": 60.4}}}, {"quantity": "the lowest temperature at which the precursor by itself goes on depositing its metal, or a carbide, nitride, oxide or phosphide of it, in K", "methods_and_checks": ["Our own mean-field simulations of thermal ALD on one face of the film, every 25 °C from 50 to 650 °C, with rate constants from plane-wave DFT: rev-vdW-DF2's structures and vibrations, and each functional's single points. Doses are 10 Pa of the precursor for 2 s and 100 Pa of each co-reactant for 10 s. optB88-vdW is close kin to rev-vdW-DF2, and RPBE has no dispersion, which can give a molecule a false barrier to landing. The model has only the film's own surface and buries free carbon only where a quantity says so, so it can miss the decomposition that ends a real window. It assumes that by-products never return, so that an uphill cycle can run, that a dose of Si or B limits itself, and that just one layer of a compound film can react in a cycle, and mixes freely. It also assumes that H and a co-reactant's own species don't crowd the precursor's, though in DFT's layers they do. Many windows rest on that, so a note gives rev-vdW-DF2's value with shared crowding where it differs. Each cycle has its own list of steps, whose choice can change a carbon-bearing precursor's growth hundreds of times, and decide whether there is any. A full layer can jam, since a step's products need their whole size in it, which can give a false lack of growth. Growth counts as the film's where it's near its composition, the precursor doesn't go on depositing with its residues, and no one foreign solid stays favoured, with over one atom a nm² of its foreign elements on the face, through all the doses (in unlimited growth, the precursor's) of the last cycle, or of most of the last ones where they swing. One usually is after some dose, so a real film may be impure. Growth doesn't count as self-limited where a longer dose of the precursor, or of a co-reactant with Al or Zn, was found to raise the deposit steeply, to several layers. All four functionals put every checked deposition from a halide, a carbonyl or RuO4 too far uphill, by about half of its enthalpy's mean size, so a lack of growth, or etching, may be false even where they agree. This model missed our pass mark against published processes (70% of each outcome right, and temperatures within 50 K, better than guessing their median and 75% in order). So did an earlier version, whose cases guided its changes. It ran at its own doses, on flat faces, and is fitted to no case, but wasn't built blind to any. Growth counted, self-limited or not, at any temperature that the paper tried, unless one foreign solid stayed favoured. The figures are rev-vdW-DF2's. Its new cases are too few for a pass. Of 6 processes that grew the metal, it grew it in 3, but all of those are just old cases with one more dose. In 6 that grew an oxide or a nitride, it grew no metal, but nothing else either. For 7 precursors, its temperatures of decomposition were a mean 219 K from the published ones (42% of the absolute temperature; +162 K with its sign), or 120 K (23%; +40 K) if their carbon can become graphite, against 85 K for guessing their median. Many of the published ones are only upper bounds, and one is disputed. On the old cases, which are no test of the changes, it grew the metal in 19 of the 24 that did (RPBE in 4, and rev-vdW-DF2 in 2 if every adsorbate crowds every other), and wrongly in 3 of the 11 that didn't. It was off by 78 K (16%; +58 K) in 18 lowest reported temperatures of growth, against 47 K for guessing, and by 267 K (50%; +255 K) in 8 of decomposition, or 126 K (24%; +37 K) with graphite, against 86 K. Temperatures outside 50 to 650 °C count as those ends, and without graphite 9 of the 15 precursors didn't decompose below 650 °C. Most of the processes that grew the metal burn the ligands of Ru, Rh or Ir, and none confirms the model's growth from a chloride, or of a silicide or an aluminide. The model also missed our pass mark on published processes for Co, Cu, Ni, Pt, W and four nitrides, with no silicide or aluminide among them. They were listed beforehand, but the model was then changed after runs on closely related cycles, and a few weren't calculated. In rev-vdW-DF2 it grew the metal in 13 of 15 that did (7 if every adsorbate crowds every other, and 4 in RPBE), though two of those were only a Cu precursor's own decomposition. The count stayed at 13 until more of nitrogen's steps were added, which made it 14, but that came after these results had been seen, so the gain is no test. It grew the metal in just 2 of 12 more that had been set aside as poorer tests. It grew a conducting nitride in 2 of 10 that did, and only from 450 °C. Of 28 that gave an oxide, another nitride or nothing, it wrongly grew the conductor in 11 (4 with that crowding), and nothing in 14. With O₂ or O₃ as the only co-reactant, all 12 processes of Co, Cu, Ni and W really gave oxides, but it gave the metal in 7. It was off by a mean 122 K (23% of the absolute temperature; +89 K with its sign) in 11 lowest reported temperatures of growth, most of all on the nitrides, against 79 K for guessing their median. In 11 temperatures of decomposition, many only bounds and none on Cu or Ni, it was off by 264 K (51%; +264 K), or 135 K (26%; +84 K) with graphite, against 66 K. Those figures count as 650 °C the 2 that didn't grow below that, and the 7 that didn't decompose (1 with graphite)."], "members": [{"member": "Rh(C2H4)2(acac)", "note": "No temperature can be given in rev-vdW-DF2, r²SCAN+rVV10, optB88-vdW and RPBE. Its outcome depends on steps whose tops weren't found. The precursor's carbon has no sink in the model's main runs, so any that stays shuts the face, and limits the growth by assumption. A lack of deposition by the precursor alone, or a window's upper end, is therefore no sign that it's stable. In the other limit, if its carbon can also become graphite with no barrier, which may be too easy, the precursor alone first goes on depositing at 150 °C in rev-vdW-DF2. Only bare C atoms and chains become graphite, so any other fragments can jam the face, and delay that by over 100 K."}, {"member": "Rh(C2H4)2Cp", "note": "No temperature can be given in rev-vdW-DF2, r²SCAN+rVV10, optB88-vdW and RPBE. The precursor's carbon has no sink in the model's main runs, so any that stays shuts the face, and limits the growth by assumption. A lack of deposition by the precursor alone, or a window's upper end, is therefore no sign that it's stable. Only bare C atoms and chains become graphite, so any other fragments can jam the face, and delay that by over 100 K."}, {"member": "Rh(CH2CHCH2)(CO)2", "note": "With shared crowding, 473 K. The precursor's carbon has no sink in the model's main runs, so any that stays shuts the face, and limits the growth by assumption. A lack of deposition by the precursor alone, or a window's upper end, is therefore no sign that it's stable. Only bare C atoms and chains become graphite, so any other fragments can jam the face, and delay that by over 100 K.", "rev-vdW-DF2": 498.0, "r²SCAN+rVV10": 498.0, "optB88-vdW": 473.0, "RPBE": 473.0}, {"member": "Rh(CH2CHCH2)3", "note": "No temperature can be given in RPBE. With shared crowding, 698 K. Its outcome depends on steps whose tops weren't found. As the precursor lands, a ligand already lets go of much of its hold on the metal, so its binding includes that, and its first barriers aren't those of the whole molecule. Whether a search finds such a form is partly chance, and can make similar precursors' binding differ by over 2 eV. The precursor's carbon has no sink in the model's main runs, so any that stays shuts the face, and limits the growth by assumption. A lack of deposition by the precursor alone, or a window's upper end, is therefore no sign that it's stable. Only bare C atoms and chains become graphite, so any other fragments can jam the face, and delay that by over 100 K.", "rev-vdW-DF2": 673.0, "r²SCAN+rVV10": 698.0, "optB88-vdW": 573.0}, {"member": "Rh(CH2CHCHCH2)Cp", "note": "No temperature can be given in RPBE. As the precursor lands, a ligand already lets go of much of its hold on the metal, so its binding includes that, and its first barriers aren't those of the whole molecule. Whether a search finds such a form is partly chance, and can make similar precursors' binding differ by over 2 eV. The precursor's carbon has no sink in the model's main runs, so any that stays shuts the face, and limits the growth by assumption. A lack of deposition by the precursor alone, or a window's upper end, is therefore no sign that it's stable. In the other limit, if its carbon can also become graphite with no barrier, which may be too easy, the precursor alone first goes on depositing at 450 °C in rev-vdW-DF2. Only bare C atoms and chains become graphite, so any other fragments can jam the face, and delay that by over 100 K.", "rev-vdW-DF2": 823.0, "r²SCAN+rVV10": 848.0, "optB88-vdW": 798.0}, {"member": "Rh(EtCp)(CO)2", "note": "With shared crowding, 673 K. The precursor's carbon has no sink in the model's main runs, so any that stays shuts the face, and limits the growth by assumption. A lack of deposition by the precursor alone, or a window's upper end, is therefore no sign that it's stable. Only bare C atoms and chains become graphite, so any other fragments can jam the face, and delay that by over 100 K.", "rev-vdW-DF2": 773.0, "r²SCAN+rVV10": 823.0, "optB88-vdW": 673.0, "RPBE": 348.0}, {"member": "Rh(EtCp)(chd)", "note": "No temperature can be given in rev-vdW-DF2, r²SCAN+rVV10, optB88-vdW and RPBE. The precursor's carbon has no sink in the model's main runs, so any that stays shuts the face, and limits the growth by assumption. A lack of deposition by the precursor alone, or a window's upper end, is therefore no sign that it's stable. Only bare C atoms and chains become graphite, so any other fragments can jam the face, and delay that by over 100 K."}, {"member": "Rh(EtCp)(cod)", "note": "No temperature can be given in rev-vdW-DF2, r²SCAN+rVV10, optB88-vdW and RPBE. The precursor's carbon has no sink in the model's main runs, so any that stays shuts the face, and limits the growth by assumption. A lack of deposition by the precursor alone, or a window's upper end, is therefore no sign that it's stable. Only bare C atoms and chains become graphite, so any other fragments can jam the face, and delay that by over 100 K."}, {"member": "Rh(Me-amd)(CO)2", "note": "Its outcome depends on steps whose tops weren't found. The precursor's carbon has no sink in the model's main runs, so any that stays shuts the face, and limits the growth by assumption. A lack of deposition by the precursor alone, or a window's upper end, is therefore no sign that it's stable. Only bare C atoms and chains become graphite, so any other fragments can jam the face, and delay that by over 100 K.", "rev-vdW-DF2": 548.0, "r²SCAN+rVV10": 573.0, "optB88-vdW": 548.0, "RPBE": 373.0}, {"member": "Rh(MeCp)(chd)", "note": "No temperature can be given in rev-vdW-DF2, r²SCAN+rVV10 and RPBE. The precursor's carbon has no sink in the model's main runs, so any that stays shuts the face, and limits the growth by assumption. A lack of deposition by the precursor alone, or a window's upper end, is therefore no sign that it's stable. In the other limit, if its carbon can also become graphite with no barrier, which may be too easy, the precursor alone first goes on depositing at 375 °C in rev-vdW-DF2. Only bare C atoms and chains become graphite, so any other fragments can jam the face, and delay that by over 100 K.", "optB88-vdW": 848.0}, {"member": "Rh(acac)(CO)2", "note": "No temperature can be given in RPBE. The precursor's carbon has no sink in the model's main runs, so any that stays shuts the face, and limits the growth by assumption. A lack of deposition by the precursor alone, or a window's upper end, is therefore no sign that it's stable. In the other limit, if its carbon can also become graphite with no barrier, which may be too easy, the precursor alone first goes on depositing at 150 °C in rev-vdW-DF2. Only bare C atoms and chains become graphite, so any other fragments can jam the face, and delay that by over 100 K.", "rev-vdW-DF2": 523.0, "r²SCAN+rVV10": 548.0, "optB88-vdW": 473.0}, {"member": "Rh(acac)(cod)", "note": "No temperature can be given in rev-vdW-DF2, r²SCAN+rVV10, optB88-vdW and RPBE. The precursor's carbon has no sink in the model's main runs, so any that stays shuts the face, and limits the growth by assumption. A lack of deposition by the precursor alone, or a window's upper end, is therefore no sign that it's stable. In the other limit, if its carbon can also become graphite with no barrier, which may be too easy, the precursor alone first goes on depositing at 375 °C in rev-vdW-DF2. Only bare C atoms and chains become graphite, so any other fragments can jam the face, and delay that by over 100 K."}, {"member": "Rh(acac)3", "note": "No temperature can be given in rev-vdW-DF2, r²SCAN+rVV10, optB88-vdW and RPBE. The precursor's carbon has no sink in the model's main runs, so any that stays shuts the face, and limits the growth by assumption. A lack of deposition by the precursor alone, or a window's upper end, is therefore no sign that it's stable. In the other limit, if its carbon can also become graphite with no barrier, which may be too easy, the precursor alone first goes on depositing at 225 °C in rev-vdW-DF2. Only bare C atoms and chains become graphite, so any other fragments can jam the face, and delay that by over 100 K."}, {"member": "Rh(cod)Cp", "note": "No temperature can be given in rev-vdW-DF2, r²SCAN+rVV10, optB88-vdW and RPBE. The precursor's carbon has no sink in the model's main runs, so any that stays shuts the face, and limits the growth by assumption. A lack of deposition by the precursor alone, or a window's upper end, is therefore no sign that it's stable. In the other limit, if its carbon can also become graphite with no barrier, which may be too easy, the precursor alone first goes on depositing at 375 °C in rev-vdW-DF2. Only bare C atoms and chains become graphite, so any other fragments can jam the face, and delay that by over 100 K."}, {"member": "Rh(hfac)(CO)2", "note": "No temperature can be given in rev-vdW-DF2, r²SCAN+rVV10, optB88-vdW and RPBE. The precursor's carbon has no sink in the model's main runs, so any that stays shuts the face, and limits the growth by assumption. A lack of deposition by the precursor alone, or a window's upper end, is therefore no sign that it's stable. In the other limit, if its carbon can also become graphite with no barrier, which may be too easy, the precursor alone still stops up to 650 °C in rev-vdW-DF2. Other residues, or fragments that don't reach bare C, can still shut the face, so that is no sign of stability either."}, {"member": "RhCp(CO)2", "note": "No temperature can be given in rev-vdW-DF2, r²SCAN+rVV10, optB88-vdW and RPBE. Its outcome depends on steps whose tops weren't found. The precursor's carbon has no sink in the model's main runs, so any that stays shuts the face, and limits the growth by assumption. A lack of deposition by the precursor alone, or a window's upper end, is therefore no sign that it's stable. In the other limit, if its carbon can also become graphite with no barrier, which may be too easy, the precursor alone first goes on depositing at 400 °C in rev-vdW-DF2. Only bare C atoms and chains become graphite, so any other fragments can jam the face, and delay that by over 100 K."}, {"member": "RhH(CO)4", "note": "Perhaps lower in optB88-vdW and RPBE. The precursor's carbon has no sink in the model's main runs, so any that stays shuts the face, and limits the growth by assumption. A lack of deposition by the precursor alone, or a window's upper end, is therefore no sign that it's stable. In the other limit, if its carbon can also become graphite with no barrier, which may be too easy, the precursor alone first goes on depositing at 75 °C in rev-vdW-DF2. Only bare C atoms and chains become graphite, so any other fragments can jam the face, and delay that by over 100 K.", "rev-vdW-DF2": 348.0, "r²SCAN+rVV10": 373.0, "optB88-vdW": 323.0, "RPBE": 323.0}, {"member": "RhH(PF3)4", "note": "None up to 923 K in RPBE. Perhaps lower in rev-vdW-DF2, r²SCAN+rVV10 and optB88-vdW.", "rev-vdW-DF2": 323.0, "r²SCAN+rVV10": 323.0, "optB88-vdW": 323.0}, {"member": "[RhCl(CO)2]2", "note": "The precursor's carbon has no sink in the model's main runs, so any that stays shuts the face, and limits the growth by assumption. A lack of deposition by the precursor alone, or a window's upper end, is therefore no sign that it's stable. Only bare C atoms and chains become graphite, so any other fragments can jam the face, and delay that by over 100 K. RhCl3 (which is assumed to be as volatile as RhI3) leaves as fast as its vapour pressure in the model allows at 475 to 650 °C in rev-vdW-DF2; 550 to 650 °C in r²SCAN+rVV10; 525 to 650 °C in optB88-vdW. That rate is an upper bound, and the pressure can be several powers of ten off, so any etching, onset or end of growth there is unsure.", "rev-vdW-DF2": 523.0, "r²SCAN+rVV10": 573.0, "optB88-vdW": 523.0, "RPBE": 423.0}, {"member": "[RhCl(PF3)2]2", "note": "RhCl3 (which is assumed to be as volatile as RhI3) leaves as fast as its vapour pressure in the model allows at 550 to 625 °C in r²SCAN+rVV10; 525 °C in optB88-vdW. That rate is an upper bound, and the pressure can be several powers of ten off, so any etching, onset or end of growth there is unsure.", "rev-vdW-DF2": 648.0, "r²SCAN+rVV10": 698.0, "optB88-vdW": 623.0, "RPBE": 548.0}], "agreement": {"all methods but RPBE": {"on_each_member's_sign": {"agree": 10, "disagree": 0}, "on_each_pair's_order": {"agree": 36, "disagree": 0, "too_close_to_tell": 9}}, "all methods": {"on_each_member's_sign": {"agree": 10, "disagree": 0}, "on_each_pair's_order": {"agree": 30, "disagree": 5, "too_close_to_tell": 10}}, "rev-vdW-DF2 against optB88-vdW": {"on_each_member's_sign": {"agree": 10, "disagree": 0}, "on_each_pair's_order": {"agree": 37, "disagree": 0, "too_close_to_tell": 8}, "mean_difference": 35.0, "mean_absolute_difference_as_percent_of_the_mean_size": 6.6, "mean_absolute_difference_in_changes_between_members_as_percent_of_their_mean_size": 23.7}, "r²SCAN+rVV10 against optB88-vdW": {"on_each_member's_sign": {"agree": 10, "disagree": 0}, "on_each_pair's_order": {"agree": 37, "disagree": 0, "too_close_to_tell": 8}, "mean_difference": 62.5, "mean_absolute_difference_as_percent_of_the_mean_size": 11.7, "mean_absolute_difference_in_changes_between_members_as_percent_of_their_mean_size": 30.4}, "RPBE against optB88-vdW": {"on_each_member's_sign": {"agree": 6, "disagree": 0}, "on_each_pair's_order": {"agree": 7, "disagree": 5, "too_close_to_tell": 3}, "mean_difference": -112.0, "mean_absolute_difference_as_percent_of_the_mean_size": 21.3, "mean_absolute_difference_in_changes_between_members_as_percent_of_their_mean_size": 97.8}}}, {"quantity": "the lowest temperature at which one dose of the precursor by itself leaves a C atom a nm² in broken ligands, in K", "methods_and_checks": ["Our own mean-field simulations of thermal ALD on one face of the film, every 25 °C from 50 to 650 °C, with rate constants from plane-wave DFT: rev-vdW-DF2's structures and vibrations, and each functional's single points. Doses are 10 Pa of the precursor for 2 s and 100 Pa of each co-reactant for 10 s. optB88-vdW is close kin to rev-vdW-DF2, and RPBE has no dispersion, which can give a molecule a false barrier to landing. The model has only the film's own surface and buries free carbon only where a quantity says so, so it can miss the decomposition that ends a real window. It assumes that by-products never return, so that an uphill cycle can run, that a dose of Si or B limits itself, and that just one layer of a compound film can react in a cycle, and mixes freely. It also assumes that H and a co-reactant's own species don't crowd the precursor's, though in DFT's layers they do. Many windows rest on that, so a note gives rev-vdW-DF2's value with shared crowding where it differs. Each cycle has its own list of steps, whose choice can change a carbon-bearing precursor's growth hundreds of times, and decide whether there is any. A full layer can jam, since a step's products need their whole size in it, which can give a false lack of growth. Growth counts as the film's where it's near its composition, the precursor doesn't go on depositing with its residues, and no one foreign solid stays favoured, with over one atom a nm² of its foreign elements on the face, through all the doses (in unlimited growth, the precursor's) of the last cycle, or of most of the last ones where they swing. One usually is after some dose, so a real film may be impure. Growth doesn't count as self-limited where a longer dose of the precursor, or of a co-reactant with Al or Zn, was found to raise the deposit steeply, to several layers. All four functionals put every checked deposition from a halide, a carbonyl or RuO4 too far uphill, by about half of its enthalpy's mean size, so a lack of growth, or etching, may be false even where they agree. This model missed our pass mark against published processes (70% of each outcome right, and temperatures within 50 K, better than guessing their median and 75% in order). So did an earlier version, whose cases guided its changes. It ran at its own doses, on flat faces, and is fitted to no case, but wasn't built blind to any. Growth counted, self-limited or not, at any temperature that the paper tried, unless one foreign solid stayed favoured. The figures are rev-vdW-DF2's. Its new cases are too few for a pass. Of 6 processes that grew the metal, it grew it in 3, but all of those are just old cases with one more dose. In 6 that grew an oxide or a nitride, it grew no metal, but nothing else either. For 7 precursors, its temperatures of decomposition were a mean 219 K from the published ones (42% of the absolute temperature; +162 K with its sign), or 120 K (23%; +40 K) if their carbon can become graphite, against 85 K for guessing their median. Many of the published ones are only upper bounds, and one is disputed. On the old cases, which are no test of the changes, it grew the metal in 19 of the 24 that did (RPBE in 4, and rev-vdW-DF2 in 2 if every adsorbate crowds every other), and wrongly in 3 of the 11 that didn't. It was off by 78 K (16%; +58 K) in 18 lowest reported temperatures of growth, against 47 K for guessing, and by 267 K (50%; +255 K) in 8 of decomposition, or 126 K (24%; +37 K) with graphite, against 86 K. Temperatures outside 50 to 650 °C count as those ends, and without graphite 9 of the 15 precursors didn't decompose below 650 °C. Most of the processes that grew the metal burn the ligands of Ru, Rh or Ir, and none confirms the model's growth from a chloride, or of a silicide or an aluminide. The model also missed our pass mark on published processes for Co, Cu, Ni, Pt, W and four nitrides, with no silicide or aluminide among them. They were listed beforehand, but the model was then changed after runs on closely related cycles, and a few weren't calculated. In rev-vdW-DF2 it grew the metal in 13 of 15 that did (7 if every adsorbate crowds every other, and 4 in RPBE), though two of those were only a Cu precursor's own decomposition. The count stayed at 13 until more of nitrogen's steps were added, which made it 14, but that came after these results had been seen, so the gain is no test. It grew the metal in just 2 of 12 more that had been set aside as poorer tests. It grew a conducting nitride in 2 of 10 that did, and only from 450 °C. Of 28 that gave an oxide, another nitride or nothing, it wrongly grew the conductor in 11 (4 with that crowding), and nothing in 14. With O₂ or O₃ as the only co-reactant, all 12 processes of Co, Cu, Ni and W really gave oxides, but it gave the metal in 7. It was off by a mean 122 K (23% of the absolute temperature; +89 K with its sign) in 11 lowest reported temperatures of growth, most of all on the nitrides, against 79 K for guessing their median. In 11 temperatures of decomposition, many only bounds and none on Cu or Ni, it was off by 264 K (51%; +264 K), or 135 K (26%; +84 K) with graphite, against 66 K. Those figures count as 650 °C the 2 that didn't grow below that, and the 7 that didn't decompose (1 with graphite)."], "members": [{"member": "Rh(C2H4)2(acac)", "note": "None up to 923 K in RPBE. Perhaps lower in rev-vdW-DF2, r²SCAN+rVV10 and optB88-vdW. Its outcome depends on steps whose tops weren't found. The precursor's carbon has no sink in the model's main runs, so any that stays shuts the face, and limits the growth by assumption. A lack of deposition by the precursor alone, or a window's upper end, is therefore no sign that it's stable. In the other limit, if its carbon can also become graphite with no barrier, which may be too easy, the precursor alone first goes on depositing at 150 °C in rev-vdW-DF2. Only bare C atoms and chains become graphite, so any other fragments can jam the face, and delay that by over 100 K.", "rev-vdW-DF2": 323.0, "r²SCAN+rVV10": 323.0, "optB88-vdW": 323.0}, {"member": "Rh(C2H4)2Cp", "note": "None up to 923 K in RPBE. Perhaps lower in rev-vdW-DF2, r²SCAN+rVV10 and optB88-vdW. The precursor's carbon has no sink in the model's main runs, so any that stays shuts the face, and limits the growth by assumption. A lack of deposition by the precursor alone, or a window's upper end, is therefore no sign that it's stable. Only bare C atoms and chains become graphite, so any other fragments can jam the face, and delay that by over 100 K.", "rev-vdW-DF2": 323.0, "r²SCAN+rVV10": 323.0, "optB88-vdW": 323.0}, {"member": "Rh(CH2CHCH2)(CO)2", "note": "Perhaps lower in rev-vdW-DF2, r²SCAN+rVV10, optB88-vdW and RPBE. The precursor's carbon has no sink in the model's main runs, so any that stays shuts the face, and limits the growth by assumption. A lack of deposition by the precursor alone, or a window's upper end, is therefore no sign that it's stable. Only bare C atoms and chains become graphite, so any other fragments can jam the face, and delay that by over 100 K.", "rev-vdW-DF2": 323.0, "r²SCAN+rVV10": 323.0, "optB88-vdW": 323.0, "RPBE": 323.0}, {"member": "Rh(CH2CHCH2)3", "note": "Perhaps lower in rev-vdW-DF2, r²SCAN+rVV10, optB88-vdW and RPBE. Its outcome depends on steps whose tops weren't found. As the precursor lands, a ligand already lets go of much of its hold on the metal, so its binding includes that, and its first barriers aren't those of the whole molecule. Whether a search finds such a form is partly chance, and can make similar precursors' binding differ by over 2 eV. The precursor's carbon has no sink in the model's main runs, so any that stays shuts the face, and limits the growth by assumption. A lack of deposition by the precursor alone, or a window's upper end, is therefore no sign that it's stable. Only bare C atoms and chains become graphite, so any other fragments can jam the face, and delay that by over 100 K.", "rev-vdW-DF2": 323.0, "r²SCAN+rVV10": 323.0, "optB88-vdW": 323.0, "RPBE": 323.0}, {"member": "Rh(CH2CHCHCH2)Cp", "note": "Perhaps lower in rev-vdW-DF2, r²SCAN+rVV10, optB88-vdW and RPBE. As the precursor lands, a ligand already lets go of much of its hold on the metal, so its binding includes that, and its first barriers aren't those of the whole molecule. Whether a search finds such a form is partly chance, and can make similar precursors' binding differ by over 2 eV. The precursor's carbon has no sink in the model's main runs, so any that stays shuts the face, and limits the growth by assumption. A lack of deposition by the precursor alone, or a window's upper end, is therefore no sign that it's stable. In the other limit, if its carbon can also become graphite with no barrier, which may be too easy, the precursor alone first goes on depositing at 450 °C in rev-vdW-DF2. Only bare C atoms and chains become graphite, so any other fragments can jam the face, and delay that by over 100 K.", "rev-vdW-DF2": 323.0, "r²SCAN+rVV10": 323.0, "optB88-vdW": 323.0, "RPBE": 323.0}, {"member": "Rh(EtCp)(CO)2", "note": "Perhaps lower in rev-vdW-DF2, r²SCAN+rVV10, optB88-vdW and RPBE. The precursor's carbon has no sink in the model's main runs, so any that stays shuts the face, and limits the growth by assumption. A lack of deposition by the precursor alone, or a window's upper end, is therefore no sign that it's stable. Only bare C atoms and chains become graphite, so any other fragments can jam the face, and delay that by over 100 K.", "rev-vdW-DF2": 323.0, "r²SCAN+rVV10": 323.0, "optB88-vdW": 323.0, "RPBE": 323.0}, {"member": "Rh(EtCp)(chd)", "note": "None up to 923 K in RPBE. Perhaps lower in rev-vdW-DF2, r²SCAN+rVV10 and optB88-vdW. The precursor's carbon has no sink in the model's main runs, so any that stays shuts the face, and limits the growth by assumption. A lack of deposition by the precursor alone, or a window's upper end, is therefore no sign that it's stable. Only bare C atoms and chains become graphite, so any other fragments can jam the face, and delay that by over 100 K.", "rev-vdW-DF2": 323.0, "r²SCAN+rVV10": 323.0, "optB88-vdW": 323.0}, {"member": "Rh(EtCp)(cod)", "note": "None up to 923 K in RPBE. Perhaps lower in rev-vdW-DF2, r²SCAN+rVV10 and optB88-vdW. The precursor's carbon has no sink in the model's main runs, so any that stays shuts the face, and limits the growth by assumption. A lack of deposition by the precursor alone, or a window's upper end, is therefore no sign that it's stable. Only bare C atoms and chains become graphite, so any other fragments can jam the face, and delay that by over 100 K.", "rev-vdW-DF2": 323.0, "r²SCAN+rVV10": 323.0, "optB88-vdW": 323.0}, {"member": "Rh(Me-amd)(CO)2", "note": "Perhaps lower in rev-vdW-DF2, r²SCAN+rVV10, optB88-vdW and RPBE. Its outcome depends on steps whose tops weren't found. The precursor's carbon has no sink in the model's main runs, so any that stays shuts the face, and limits the growth by assumption. A lack of deposition by the precursor alone, or a window's upper end, is therefore no sign that it's stable. Only bare C atoms and chains become graphite, so any other fragments can jam the face, and delay that by over 100 K.", "rev-vdW-DF2": 323.0, "r²SCAN+rVV10": 323.0, "optB88-vdW": 323.0, "RPBE": 323.0}, {"member": "Rh(MeCp)(chd)", "note": "None up to 923 K in RPBE. Perhaps lower in rev-vdW-DF2, r²SCAN+rVV10 and optB88-vdW. The precursor's carbon has no sink in the model's main runs, so any that stays shuts the face, and limits the growth by assumption. A lack of deposition by the precursor alone, or a window's upper end, is therefore no sign that it's stable. In the other limit, if its carbon can also become graphite with no barrier, which may be too easy, the precursor alone first goes on depositing at 375 °C in rev-vdW-DF2. Only bare C atoms and chains become graphite, so any other fragments can jam the face, and delay that by over 100 K.", "rev-vdW-DF2": 323.0, "r²SCAN+rVV10": 323.0, "optB88-vdW": 323.0}, {"member": "Rh(acac)(CO)2", "note": "Perhaps lower in rev-vdW-DF2, r²SCAN+rVV10, optB88-vdW and RPBE. The precursor's carbon has no sink in the model's main runs, so any that stays shuts the face, and limits the growth by assumption. A lack of deposition by the precursor alone, or a window's upper end, is therefore no sign that it's stable. In the other limit, if its carbon can also become graphite with no barrier, which may be too easy, the precursor alone first goes on depositing at 150 °C in rev-vdW-DF2. Only bare C atoms and chains become graphite, so any other fragments can jam the face, and delay that by over 100 K.", "rev-vdW-DF2": 323.0, "r²SCAN+rVV10": 323.0, "optB88-vdW": 323.0, "RPBE": 323.0}, {"member": "Rh(acac)(cod)", "note": "None up to 923 K in RPBE. Perhaps lower in rev-vdW-DF2, r²SCAN+rVV10 and optB88-vdW. The precursor's carbon has no sink in the model's main runs, so any that stays shuts the face, and limits the growth by assumption. A lack of deposition by the precursor alone, or a window's upper end, is therefore no sign that it's stable. In the other limit, if its carbon can also become graphite with no barrier, which may be too easy, the precursor alone first goes on depositing at 375 °C in rev-vdW-DF2. Only bare C atoms and chains become graphite, so any other fragments can jam the face, and delay that by over 100 K.", "rev-vdW-DF2": 323.0, "r²SCAN+rVV10": 323.0, "optB88-vdW": 323.0}, {"member": "Rh(acac)3", "note": "None up to 923 K in RPBE. Perhaps lower in rev-vdW-DF2, r²SCAN+rVV10 and optB88-vdW. The precursor's carbon has no sink in the model's main runs, so any that stays shuts the face, and limits the growth by assumption. A lack of deposition by the precursor alone, or a window's upper end, is therefore no sign that it's stable. In the other limit, if its carbon can also become graphite with no barrier, which may be too easy, the precursor alone first goes on depositing at 225 °C in rev-vdW-DF2. Only bare C atoms and chains become graphite, so any other fragments can jam the face, and delay that by over 100 K.", "rev-vdW-DF2": 323.0, "r²SCAN+rVV10": 323.0, "optB88-vdW": 323.0}, {"member": "Rh(cod)Cp", "note": "None up to 923 K in RPBE. Perhaps lower in rev-vdW-DF2, r²SCAN+rVV10 and optB88-vdW. The precursor's carbon has no sink in the model's main runs, so any that stays shuts the face, and limits the growth by assumption. A lack of deposition by the precursor alone, or a window's upper end, is therefore no sign that it's stable. In the other limit, if its carbon can also become graphite with no barrier, which may be too easy, the precursor alone first goes on depositing at 375 °C in rev-vdW-DF2. Only bare C atoms and chains become graphite, so any other fragments can jam the face, and delay that by over 100 K.", "rev-vdW-DF2": 323.0, "r²SCAN+rVV10": 323.0, "optB88-vdW": 323.0}, {"member": "Rh(hfac)(CO)2", "note": "Perhaps lower in rev-vdW-DF2 and optB88-vdW. The precursor's carbon has no sink in the model's main runs, so any that stays shuts the face, and limits the growth by assumption. A lack of deposition by the precursor alone, or a window's upper end, is therefore no sign that it's stable. In the other limit, if its carbon can also become graphite with no barrier, which may be too easy, the precursor alone still stops up to 650 °C in rev-vdW-DF2. Other residues, or fragments that don't reach bare C, can still shut the face, so that is no sign of stability either.", "rev-vdW-DF2": 323.0, "r²SCAN+rVV10": 348.0, "optB88-vdW": 323.0, "RPBE": 498.0}, {"member": "RhCp(CO)2", "note": "With shared crowding, 373 K. Its outcome depends on steps whose tops weren't found. The precursor's carbon has no sink in the model's main runs, so any that stays shuts the face, and limits the growth by assumption. A lack of deposition by the precursor alone, or a window's upper end, is therefore no sign that it's stable. In the other limit, if its carbon can also become graphite with no barrier, which may be too easy, the precursor alone first goes on depositing at 400 °C in rev-vdW-DF2. Only bare C atoms and chains become graphite, so any other fragments can jam the face, and delay that by over 100 K.", "rev-vdW-DF2": 348.0, "r²SCAN+rVV10": 348.0, "optB88-vdW": 373.0, "RPBE": 373.0}, {"member": "RhH(CO)4", "note": "None up to 923 K in rev-vdW-DF2, r²SCAN+rVV10, optB88-vdW and RPBE. The precursor's carbon has no sink in the model's main runs, so any that stays shuts the face, and limits the growth by assumption. A lack of deposition by the precursor alone, or a window's upper end, is therefore no sign that it's stable. In the other limit, if its carbon can also become graphite with no barrier, which may be too easy, the precursor alone first goes on depositing at 75 °C in rev-vdW-DF2. Only bare C atoms and chains become graphite, so any other fragments can jam the face, and delay that by over 100 K."}, {"member": "[RhCl(CO)2]2", "note": "None up to 923 K in rev-vdW-DF2, r²SCAN+rVV10, optB88-vdW and RPBE. The precursor's carbon has no sink in the model's main runs, so any that stays shuts the face, and limits the growth by assumption. A lack of deposition by the precursor alone, or a window's upper end, is therefore no sign that it's stable. Only bare C atoms and chains become graphite, so any other fragments can jam the face, and delay that by over 100 K. RhCl3 (which is assumed to be as volatile as RhI3) leaves as fast as its vapour pressure in the model allows at 475 to 650 °C in rev-vdW-DF2; 550 to 650 °C in r²SCAN+rVV10; 525 to 650 °C in optB88-vdW. That rate is an upper bound, and the pressure can be several powers of ten off, so any etching, onset or end of growth there is unsure."}], "agreement": {"all methods but RPBE": {"on_each_member's_sign": {"agree": 16, "disagree": 0}, "on_each_pair's_order": {"agree": 0, "disagree": 0, "too_close_to_tell": 120}}, "all methods": {"on_each_member's_sign": {"agree": 16, "disagree": 0}, "on_each_pair's_order": {"agree": 0, "disagree": 1, "too_close_to_tell": 119}}, "r²SCAN+rVV10 against rev-vdW-DF2": {"on_each_member's_sign": {"agree": 16, "disagree": 0}, "on_each_pair's_order": {"agree": 0, "disagree": 0, "too_close_to_tell": 120}, "mean_difference": 1.56, "mean_absolute_difference_as_percent_of_the_mean_size": 0.5, "mean_absolute_difference_in_changes_between_members_as_percent_of_their_mean_size": null}, "optB88-vdW against rev-vdW-DF2": {"on_each_member's_sign": {"agree": 16, "disagree": 0}, "on_each_pair's_order": {"agree": 0, "disagree": 0, "too_close_to_tell": 120}, "mean_difference": 1.56, "mean_absolute_difference_as_percent_of_the_mean_size": 0.5, "mean_absolute_difference_in_changes_between_members_as_percent_of_their_mean_size": null}, "RPBE against rev-vdW-DF2": {"on_each_member's_sign": {"agree": 8, "disagree": 0}, "on_each_pair's_order": {"agree": 0, "disagree": 0, "too_close_to_tell": 28}, "mean_absolute_difference_as_percent_of_the_mean_size": 7.7, "mean_absolute_difference_in_changes_between_members_as_percent_of_their_mean_size": null}}}, {"quantity": "the lowest temperature at which the precursor by itself goes on depositing if its carbon can also become graphite with no barrier, in K", "methods_and_checks": ["Our own mean-field simulations of thermal ALD on one face of the film, every 25 °C from 50 to 650 °C, with rate constants from plane-wave DFT: rev-vdW-DF2's structures and vibrations, and each functional's single points. Doses are 10 Pa of the precursor for 2 s and 100 Pa of each co-reactant for 10 s. optB88-vdW is close kin to rev-vdW-DF2, and RPBE has no dispersion, which can give a molecule a false barrier to landing. The model has only the film's own surface and buries free carbon only where a quantity says so, so it can miss the decomposition that ends a real window. It assumes that by-products never return, so that an uphill cycle can run, that a dose of Si or B limits itself, and that just one layer of a compound film can react in a cycle, and mixes freely. It also assumes that H and a co-reactant's own species don't crowd the precursor's, though in DFT's layers they do. Many windows rest on that, so a note gives rev-vdW-DF2's value with shared crowding where it differs. Each cycle has its own list of steps, whose choice can change a carbon-bearing precursor's growth hundreds of times, and decide whether there is any. A full layer can jam, since a step's products need their whole size in it, which can give a false lack of growth. Growth counts as the film's where it's near its composition, the precursor doesn't go on depositing with its residues, and no one foreign solid stays favoured, with over one atom a nm² of its foreign elements on the face, through all the doses (in unlimited growth, the precursor's) of the last cycle, or of most of the last ones where they swing. One usually is after some dose, so a real film may be impure. Growth doesn't count as self-limited where a longer dose of the precursor, or of a co-reactant with Al or Zn, was found to raise the deposit steeply, to several layers. All four functionals put every checked deposition from a halide, a carbonyl or RuO4 too far uphill, by about half of its enthalpy's mean size, so a lack of growth, or etching, may be false even where they agree. This model missed our pass mark against published processes (70% of each outcome right, and temperatures within 50 K, better than guessing their median and 75% in order). So did an earlier version, whose cases guided its changes. It ran at its own doses, on flat faces, and is fitted to no case, but wasn't built blind to any. Growth counted, self-limited or not, at any temperature that the paper tried, unless one foreign solid stayed favoured. The figures are rev-vdW-DF2's. Its new cases are too few for a pass. Of 6 processes that grew the metal, it grew it in 3, but all of those are just old cases with one more dose. In 6 that grew an oxide or a nitride, it grew no metal, but nothing else either. For 7 precursors, its temperatures of decomposition were a mean 219 K from the published ones (42% of the absolute temperature; +162 K with its sign), or 120 K (23%; +40 K) if their carbon can become graphite, against 85 K for guessing their median. Many of the published ones are only upper bounds, and one is disputed. On the old cases, which are no test of the changes, it grew the metal in 19 of the 24 that did (RPBE in 4, and rev-vdW-DF2 in 2 if every adsorbate crowds every other), and wrongly in 3 of the 11 that didn't. It was off by 78 K (16%; +58 K) in 18 lowest reported temperatures of growth, against 47 K for guessing, and by 267 K (50%; +255 K) in 8 of decomposition, or 126 K (24%; +37 K) with graphite, against 86 K. Temperatures outside 50 to 650 °C count as those ends, and without graphite 9 of the 15 precursors didn't decompose below 650 °C. Most of the processes that grew the metal burn the ligands of Ru, Rh or Ir, and none confirms the model's growth from a chloride, or of a silicide or an aluminide. The model also missed our pass mark on published processes for Co, Cu, Ni, Pt, W and four nitrides, with no silicide or aluminide among them. They were listed beforehand, but the model was then changed after runs on closely related cycles, and a few weren't calculated. In rev-vdW-DF2 it grew the metal in 13 of 15 that did (7 if every adsorbate crowds every other, and 4 in RPBE), though two of those were only a Cu precursor's own decomposition. The count stayed at 13 until more of nitrogen's steps were added, which made it 14, but that came after these results had been seen, so the gain is no test. It grew the metal in just 2 of 12 more that had been set aside as poorer tests. It grew a conducting nitride in 2 of 10 that did, and only from 450 °C. Of 28 that gave an oxide, another nitride or nothing, it wrongly grew the conductor in 11 (4 with that crowding), and nothing in 14. With O₂ or O₃ as the only co-reactant, all 12 processes of Co, Cu, Ni and W really gave oxides, but it gave the metal in 7. It was off by a mean 122 K (23% of the absolute temperature; +89 K with its sign) in 11 lowest reported temperatures of growth, most of all on the nitrides, against 79 K for guessing their median. In 11 temperatures of decomposition, many only bounds and none on Cu or Ni, it was off by 264 K (51%; +264 K), or 135 K (26%; +84 K) with graphite, against 66 K. Those figures count as 650 °C the 2 that didn't grow below that, and the 7 that didn't decompose (1 with graphite)."], "members": [{"member": "Rh(C2H4)2(acac)", "note": "No temperature can be given in RPBE. Its outcome depends on steps whose tops weren't found. The precursor's carbon has no sink in the model's main runs, so any that stays shuts the face, and limits the growth by assumption. A lack of deposition by the precursor alone, or a window's upper end, is therefore no sign that it's stable. In the other limit, if its carbon can also become graphite with no barrier, which may be too easy, the precursor alone first goes on depositing at 150 °C in rev-vdW-DF2. Only bare C atoms and chains become graphite, so any other fragments can jam the face, and delay that by over 100 K.", "rev-vdW-DF2": 423.0, "r²SCAN+rVV10": 448.0, "optB88-vdW": 423.0}, {"member": "Rh(C2H4)2Cp", "note": "No temperature can be given in RPBE. The precursor's carbon has no sink in the model's main runs, so any that stays shuts the face, and limits the growth by assumption. A lack of deposition by the precursor alone, or a window's upper end, is therefore no sign that it's stable. Only bare C atoms and chains become graphite, so any other fragments can jam the face, and delay that by over 100 K.", "rev-vdW-DF2": 623.0, "r²SCAN+rVV10": 648.0, "optB88-vdW": 648.0}, {"member": "Rh(CH2CHCH2)(CO)2", "note": "The precursor's carbon has no sink in the model's main runs, so any that stays shuts the face, and limits the growth by assumption. A lack of deposition by the precursor alone, or a window's upper end, is therefore no sign that it's stable. Only bare C atoms and chains become graphite, so any other fragments can jam the face, and delay that by over 100 K.", "rev-vdW-DF2": 473.0, "r²SCAN+rVV10": 498.0, "optB88-vdW": 448.0, "RPBE": 448.0}, {"member": "Rh(CH2CHCH2)3", "note": "Its outcome depends on steps whose tops weren't found. As the precursor lands, a ligand already lets go of much of its hold on the metal, so its binding includes that, and its first barriers aren't those of the whole molecule. Whether a search finds such a form is partly chance, and can make similar precursors' binding differ by over 2 eV. The precursor's carbon has no sink in the model's main runs, so any that stays shuts the face, and limits the growth by assumption. A lack of deposition by the precursor alone, or a window's upper end, is therefore no sign that it's stable. Only bare C atoms and chains become graphite, so any other fragments can jam the face, and delay that by over 100 K.", "rev-vdW-DF2": 448.0, "r²SCAN+rVV10": 473.0, "optB88-vdW": 448.0, "RPBE": 423.0}, {"member": "Rh(CH2CHCHCH2)Cp", "note": "As the precursor lands, a ligand already lets go of much of its hold on the metal, so its binding includes that, and its first barriers aren't those of the whole molecule. Whether a search finds such a form is partly chance, and can make similar precursors' binding differ by over 2 eV. The precursor's carbon has no sink in the model's main runs, so any that stays shuts the face, and limits the growth by assumption. A lack of deposition by the precursor alone, or a window's upper end, is therefore no sign that it's stable. In the other limit, if its carbon can also become graphite with no barrier, which may be too easy, the precursor alone first goes on depositing at 450 °C in rev-vdW-DF2. Only bare C atoms and chains become graphite, so any other fragments can jam the face, and delay that by over 100 K.", "rev-vdW-DF2": 723.0, "r²SCAN+rVV10": 773.0, "optB88-vdW": 723.0, "RPBE": 648.0}, {"member": "Rh(EtCp)(CO)2", "note": "With shared crowding, 498 K. The precursor's carbon has no sink in the model's main runs, so any that stays shuts the face, and limits the growth by assumption. A lack of deposition by the precursor alone, or a window's upper end, is therefore no sign that it's stable. Only bare C atoms and chains become graphite, so any other fragments can jam the face, and delay that by over 100 K.", "rev-vdW-DF2": 598.0, "r²SCAN+rVV10": 648.0, "optB88-vdW": 498.0, "RPBE": 348.0}, {"member": "Rh(EtCp)(chd)", "note": "No temperature can be given in RPBE. The precursor's carbon has no sink in the model's main runs, so any that stays shuts the face, and limits the growth by assumption. A lack of deposition by the precursor alone, or a window's upper end, is therefore no sign that it's stable. Only bare C atoms and chains become graphite, so any other fragments can jam the face, and delay that by over 100 K.", "rev-vdW-DF2": 598.0, "r²SCAN+rVV10": 623.0, "optB88-vdW": 598.0}, {"member": "Rh(EtCp)(cod)", "note": "No temperature can be given in RPBE. The precursor's carbon has no sink in the model's main runs, so any that stays shuts the face, and limits the growth by assumption. A lack of deposition by the precursor alone, or a window's upper end, is therefore no sign that it's stable. Only bare C atoms and chains become graphite, so any other fragments can jam the face, and delay that by over 100 K.", "rev-vdW-DF2": 598.0, "r²SCAN+rVV10": 623.0, "optB88-vdW": 623.0}, {"member": "Rh(Me-amd)(CO)2", "note": "Its outcome depends on steps whose tops weren't found. The precursor's carbon has no sink in the model's main runs, so any that stays shuts the face, and limits the growth by assumption. A lack of deposition by the precursor alone, or a window's upper end, is therefore no sign that it's stable. Only bare C atoms and chains become graphite, so any other fragments can jam the face, and delay that by over 100 K.", "rev-vdW-DF2": 548.0, "r²SCAN+rVV10": 573.0, "optB88-vdW": 548.0, "RPBE": 373.0}, {"member": "Rh(MeCp)(chd)", "note": "No temperature can be given in RPBE. The precursor's carbon has no sink in the model's main runs, so any that stays shuts the face, and limits the growth by assumption. A lack of deposition by the precursor alone, or a window's upper end, is therefore no sign that it's stable. In the other limit, if its carbon can also become graphite with no barrier, which may be too easy, the precursor alone first goes on depositing at 375 °C in rev-vdW-DF2. Only bare C atoms and chains become graphite, so any other fragments can jam the face, and delay that by over 100 K.", "rev-vdW-DF2": 648.0, "r²SCAN+rVV10": 673.0, "optB88-vdW": 648.0}, {"member": "Rh(acac)(CO)2", "note": "The precursor's carbon has no sink in the model's main runs, so any that stays shuts the face, and limits the growth by assumption. A lack of deposition by the precursor alone, or a window's upper end, is therefore no sign that it's stable. In the other limit, if its carbon can also become graphite with no barrier, which may be too easy, the precursor alone first goes on depositing at 150 °C in rev-vdW-DF2. Only bare C atoms and chains become graphite, so any other fragments can jam the face, and delay that by over 100 K.", "rev-vdW-DF2": 423.0, "r²SCAN+rVV10": 448.0, "optB88-vdW": 423.0, "RPBE": 423.0}, {"member": "Rh(acac)(cod)", "note": "No temperature can be given in RPBE. The precursor's carbon has no sink in the model's main runs, so any that stays shuts the face, and limits the growth by assumption. A lack of deposition by the precursor alone, or a window's upper end, is therefore no sign that it's stable. In the other limit, if its carbon can also become graphite with no barrier, which may be too easy, the precursor alone first goes on depositing at 375 °C in rev-vdW-DF2. Only bare C atoms and chains become graphite, so any other fragments can jam the face, and delay that by over 100 K.", "rev-vdW-DF2": 648.0, "r²SCAN+rVV10": 673.0, "optB88-vdW": 723.0}, {"member": "Rh(acac)3", "note": "No temperature can be given in RPBE. The precursor's carbon has no sink in the model's main runs, so any that stays shuts the face, and limits the growth by assumption. A lack of deposition by the precursor alone, or a window's upper end, is therefore no sign that it's stable. In the other limit, if its carbon can also become graphite with no barrier, which may be too easy, the precursor alone first goes on depositing at 225 °C in rev-vdW-DF2. Only bare C atoms and chains become graphite, so any other fragments can jam the face, and delay that by over 100 K.", "rev-vdW-DF2": 498.0, "r²SCAN+rVV10": 498.0, "optB88-vdW": 473.0}, {"member": "Rh(cod)Cp", "note": "No temperature can be given in RPBE. The precursor's carbon has no sink in the model's main runs, so any that stays shuts the face, and limits the growth by assumption. A lack of deposition by the precursor alone, or a window's upper end, is therefore no sign that it's stable. In the other limit, if its carbon can also become graphite with no barrier, which may be too easy, the precursor alone first goes on depositing at 375 °C in rev-vdW-DF2. Only bare C atoms and chains become graphite, so any other fragments can jam the face, and delay that by over 100 K.", "rev-vdW-DF2": 648.0, "r²SCAN+rVV10": 673.0, "optB88-vdW": 673.0}, {"member": "Rh(hfac)(CO)2", "note": "No temperature can be given in rev-vdW-DF2, r²SCAN+rVV10, optB88-vdW and RPBE. The precursor's carbon has no sink in the model's main runs, so any that stays shuts the face, and limits the growth by assumption. A lack of deposition by the precursor alone, or a window's upper end, is therefore no sign that it's stable. In the other limit, if its carbon can also become graphite with no barrier, which may be too easy, the precursor alone still stops up to 650 °C in rev-vdW-DF2. Other residues, or fragments that don't reach bare C, can still shut the face, so that is no sign of stability either."}, {"member": "RhCp(CO)2", "note": "Its outcome depends on steps whose tops weren't found. The precursor's carbon has no sink in the model's main runs, so any that stays shuts the face, and limits the growth by assumption. A lack of deposition by the precursor alone, or a window's upper end, is therefore no sign that it's stable. In the other limit, if its carbon can also become graphite with no barrier, which may be too easy, the precursor alone first goes on depositing at 400 °C in rev-vdW-DF2. Only bare C atoms and chains become graphite, so any other fragments can jam the face, and delay that by over 100 K.", "rev-vdW-DF2": 673.0, "r²SCAN+rVV10": 673.0, "optB88-vdW": 673.0, "RPBE": 598.0}, {"member": "RhH(CO)4", "note": "Perhaps lower in optB88-vdW and RPBE. The precursor's carbon has no sink in the model's main runs, so any that stays shuts the face, and limits the growth by assumption. A lack of deposition by the precursor alone, or a window's upper end, is therefore no sign that it's stable. In the other limit, if its carbon can also become graphite with no barrier, which may be too easy, the precursor alone first goes on depositing at 75 °C in rev-vdW-DF2. Only bare C atoms and chains become graphite, so any other fragments can jam the face, and delay that by over 100 K.", "rev-vdW-DF2": 348.0, "r²SCAN+rVV10": 373.0, "optB88-vdW": 323.0, "RPBE": 323.0}, {"member": "[RhCl(CO)2]2", "note": "The precursor's carbon has no sink in the model's main runs, so any that stays shuts the face, and limits the growth by assumption. A lack of deposition by the precursor alone, or a window's upper end, is therefore no sign that it's stable. Only bare C atoms and chains become graphite, so any other fragments can jam the face, and delay that by over 100 K. RhCl3 (which is assumed to be as volatile as RhI3) leaves as fast as its vapour pressure in the model allows at 475 to 650 °C in rev-vdW-DF2; 550 to 650 °C in r²SCAN+rVV10; 525 to 650 °C in optB88-vdW. That rate is an upper bound, and the pressure can be several powers of ten off, so any etching, onset or end of growth there is unsure.", "rev-vdW-DF2": 523.0, "r²SCAN+rVV10": 573.0, "optB88-vdW": 523.0, "RPBE": 423.0}], "agreement": {"all methods but RPBE": {"on_each_member's_sign": {"agree": 17, "disagree": 0}, "on_each_pair's_order": {"agree": 101, "disagree": 1, "too_close_to_tell": 34}}, "all methods": {"on_each_member's_sign": {"agree": 17, "disagree": 0}, "on_each_pair's_order": {"agree": 91, "disagree": 8, "too_close_to_tell": 37}}, "r²SCAN+rVV10 against rev-vdW-DF2": {"on_each_member's_sign": {"agree": 17, "disagree": 0}, "on_each_pair's_order": {"agree": 108, "disagree": 0, "too_close_to_tell": 28}, "mean_difference": 26.5, "mean_absolute_difference_as_percent_of_the_mean_size": 4.8, "mean_absolute_difference_in_changes_between_members_as_percent_of_their_mean_size": 10.7}, "optB88-vdW against rev-vdW-DF2": {"on_each_member's_sign": {"agree": 17, "disagree": 0}, "on_each_pair's_order": {"agree": 105, "disagree": 1, "too_close_to_tell": 30}, "mean_difference": -1.47, "mean_absolute_difference_as_percent_of_the_mean_size": 3.4, "mean_absolute_difference_in_changes_between_members_as_percent_of_their_mean_size": 27.5}, "RPBE against rev-vdW-DF2": {"on_each_member's_sign": {"agree": 9, "disagree": 0}, "on_each_pair's_order": {"agree": 20, "disagree": 7, "too_close_to_tell": 9}, "mean_difference": -83.3, "mean_absolute_difference_as_percent_of_the_mean_size": 15.8, "mean_absolute_difference_in_changes_between_members_as_percent_of_their_mean_size": 62.9}}}, {"quantity": "the width of the film's window of self-limited growth up to 400 °C, in K (25 for each temperature in it)", "methods_and_checks": ["Our own mean-field simulations of thermal ALD on one face of the film, every 25 °C from 50 to 650 °C, with rate constants from plane-wave DFT: rev-vdW-DF2's structures and vibrations, and each functional's single points. Doses are 10 Pa of the precursor for 2 s and 100 Pa of each co-reactant for 10 s. optB88-vdW is close kin to rev-vdW-DF2, and RPBE has no dispersion, which can give a molecule a false barrier to landing. The model has only the film's own surface and buries free carbon only where a quantity says so, so it can miss the decomposition that ends a real window. It assumes that by-products never return, so that an uphill cycle can run, that a dose of Si or B limits itself, and that just one layer of a compound film can react in a cycle, and mixes freely. It also assumes that H and a co-reactant's own species don't crowd the precursor's, though in DFT's layers they do. Many windows rest on that, so a note gives rev-vdW-DF2's value with shared crowding where it differs. Each cycle has its own list of steps, whose choice can change a carbon-bearing precursor's growth hundreds of times, and decide whether there is any. A full layer can jam, since a step's products need their whole size in it, which can give a false lack of growth. Growth counts as the film's where it's near its composition, the precursor doesn't go on depositing with its residues, and no one foreign solid stays favoured, with over one atom a nm² of its foreign elements on the face, through all the doses (in unlimited growth, the precursor's) of the last cycle, or of most of the last ones where they swing. One usually is after some dose, so a real film may be impure. Growth doesn't count as self-limited where a longer dose of the precursor, or of a co-reactant with Al or Zn, was found to raise the deposit steeply, to several layers. All four functionals put every checked deposition from a halide, a carbonyl or RuO4 too far uphill, by about half of its enthalpy's mean size, so a lack of growth, or etching, may be false even where they agree. This model missed our pass mark against published processes (70% of each outcome right, and temperatures within 50 K, better than guessing their median and 75% in order). So did an earlier version, whose cases guided its changes. It ran at its own doses, on flat faces, and is fitted to no case, but wasn't built blind to any. Growth counted, self-limited or not, at any temperature that the paper tried, unless one foreign solid stayed favoured. The figures are rev-vdW-DF2's. Its new cases are too few for a pass. Of 6 processes that grew the metal, it grew it in 3, but all of those are just old cases with one more dose. In 6 that grew an oxide or a nitride, it grew no metal, but nothing else either. For 7 precursors, its temperatures of decomposition were a mean 219 K from the published ones (42% of the absolute temperature; +162 K with its sign), or 120 K (23%; +40 K) if their carbon can become graphite, against 85 K for guessing their median. Many of the published ones are only upper bounds, and one is disputed. On the old cases, which are no test of the changes, it grew the metal in 19 of the 24 that did (RPBE in 4, and rev-vdW-DF2 in 2 if every adsorbate crowds every other), and wrongly in 3 of the 11 that didn't. It was off by 78 K (16%; +58 K) in 18 lowest reported temperatures of growth, against 47 K for guessing, and by 267 K (50%; +255 K) in 8 of decomposition, or 126 K (24%; +37 K) with graphite, against 86 K. Temperatures outside 50 to 650 °C count as those ends, and without graphite 9 of the 15 precursors didn't decompose below 650 °C. Most of the processes that grew the metal burn the ligands of Ru, Rh or Ir, and none confirms the model's growth from a chloride, or of a silicide or an aluminide. The model also missed our pass mark on published processes for Co, Cu, Ni, Pt, W and four nitrides, with no silicide or aluminide among them. They were listed beforehand, but the model was then changed after runs on closely related cycles, and a few weren't calculated. In rev-vdW-DF2 it grew the metal in 13 of 15 that did (7 if every adsorbate crowds every other, and 4 in RPBE), though two of those were only a Cu precursor's own decomposition. The count stayed at 13 until more of nitrogen's steps were added, which made it 14, but that came after these results had been seen, so the gain is no test. It grew the metal in just 2 of 12 more that had been set aside as poorer tests. It grew a conducting nitride in 2 of 10 that did, and only from 450 °C. Of 28 that gave an oxide, another nitride or nothing, it wrongly grew the conductor in 11 (4 with that crowding), and nothing in 14. With O₂ or O₃ as the only co-reactant, all 12 processes of Co, Cu, Ni and W really gave oxides, but it gave the metal in 7. It was off by a mean 122 K (23% of the absolute temperature; +89 K with its sign) in 11 lowest reported temperatures of growth, most of all on the nitrides, against 79 K for guessing their median. In 11 temperatures of decomposition, many only bounds and none on Cu or Ni, it was off by 264 K (51%; +264 K), or 135 K (26%; +84 K) with graphite, against 66 K. Those figures count as 650 °C the 2 that didn't grow below that, and the 7 that didn't decompose (1 with graphite)."], "members": [{"member": "Rh(C2H4)2(acac)", "note": "With shared crowding, 150 K. At 225 °C rev-vdW-DF2 favours solid C after Rh(C2H4)2(acac), by 1.02 eV an atom; and RhO2 after O3, by 1.27 eV an atom. The model keeps such atoms on top, for another dose to remove, so a real film may be less pure, or that solid. Its outcome depends on steps whose tops weren't found. The precursor's carbon has no sink in the model's main runs, so any that stays shuts the face, and limits the growth by assumption. A lack of deposition by the precursor alone, or a window's upper end, is therefore no sign that it's stable. In the other limit, if its carbon can also become graphite with no barrier, which may be too easy, the precursor alone first goes on depositing at 150 °C in rev-vdW-DF2. Only bare C atoms and chains become graphite, so any other fragments can jam the face, and delay that by over 100 K. A functional was run so long at one temperature at most, so growth may start late at others too. At 75 °C in r²SCAN+rVV10 the cycles don't settle, but swing, and their mean is given. Such swings need the model's uniform layer, and may not be real.", "rev-vdW-DF2": 375.0, "RPBE": 0.0}, {"member": "Rh(C2H4)2Cp", "note": "The model keeps such atoms on top, for another dose to remove, so a real film may be less pure, or that solid. The precursor's carbon has no sink in the model's main runs, so any that stays shuts the face, and limits the growth by assumption. A lack of deposition by the precursor alone, or a window's upper end, is therefore no sign that it's stable. Only bare C atoms and chains become graphite, so any other fragments can jam the face, and delay that by over 100 K.", "RPBE": 0.0}, {"member": "Rh(CH2CHCH2)(CO)2", "note": "With shared crowding, 0 K. The precursor's own deposition leaves 100 K of rev-vdW-DF2's window if its carbon can also become graphite with no barrier. The model keeps such atoms on top, for another dose to remove, so a real film may be less pure, or that solid. The precursor's carbon has no sink in the model's main runs, so any that stays shuts the face, and limits the growth by assumption. A lack of deposition by the precursor alone, or a window's upper end, is therefore no sign that it's stable. Only bare C atoms and chains become graphite, so any other fragments can jam the face, and delay that by over 100 K."}, {"member": "Rh(CH2CHCH2)3", "note": "With shared crowding, 150 K. The precursor's own deposition leaves 50 K of rev-vdW-DF2's window if its carbon can also become graphite with no barrier. The model keeps such atoms on top, for another dose to remove, so a real film may be less pure, or that solid. Its outcome depends on steps whose tops weren't found. As the precursor lands, a ligand already lets go of much of its hold on the metal, so its binding includes that, and its first barriers aren't those of the whole molecule. Whether a search finds such a form is partly chance, and can make similar precursors' binding differ by over 2 eV. The precursor's carbon has no sink in the model's main runs, so any that stays shuts the face, and limits the growth by assumption. A lack of deposition by the precursor alone, or a window's upper end, is therefore no sign that it's stable. Only bare C atoms and chains become graphite, so any other fragments can jam the face, and delay that by over 100 K. Such swings need the model's uniform layer, and may not be real.", "rev-vdW-DF2": 300.0, "optB88-vdW": 150.0, "RPBE": 300.0}, {"member": "Rh(CH2CHCHCH2)Cp", "note": "With shared crowding, 100 K. The model keeps such atoms on top, for another dose to remove, so a real film may be less pure, or that solid. As the precursor lands, a ligand already lets go of much of its hold on the metal, so its binding includes that, and its first barriers aren't those of the whole molecule. Whether a search finds such a form is partly chance, and can make similar precursors' binding differ by over 2 eV. The precursor's carbon has no sink in the model's main runs, so any that stays shuts the face, and limits the growth by assumption. A lack of deposition by the precursor alone, or a window's upper end, is therefore no sign that it's stable. In the other limit, if its carbon can also become graphite with no barrier, which may be too easy, the precursor alone first goes on depositing at 450 °C in rev-vdW-DF2. Only bare C atoms and chains become graphite, so any other fragments can jam the face, and delay that by over 100 K.", "RPBE": 300.0}, {"member": "Rh(EtCp)(CO)2", "note": "The precursor's own deposition leaves 225 K of rev-vdW-DF2's window if its carbon can also become graphite with no barrier. The model keeps such atoms on top, for another dose to remove, so a real film may be less pure, or that solid. The precursor's carbon has no sink in the model's main runs, so any that stays shuts the face, and limits the growth by assumption. A lack of deposition by the precursor alone, or a window's upper end, is therefore no sign that it's stable. Only bare C atoms and chains become graphite, so any other fragments can jam the face, and delay that by over 100 K.", "rev-vdW-DF2": 300.0, "r²SCAN+rVV10": 300.0, "optB88-vdW": 300.0, "RPBE": 0.0}, {"member": "Rh(EtCp)(chd)", "note": "With shared crowding, 150 K. The precursor's own deposition leaves 225 K of rev-vdW-DF2's window if its carbon can also become graphite with no barrier. The model keeps such atoms on top, for another dose to remove, so a real film may be less pure, or that solid. The precursor's carbon has no sink in the model's main runs, so any that stays shuts the face, and limits the growth by assumption. A lack of deposition by the precursor alone, or a window's upper end, is therefore no sign that it's stable. Only bare C atoms and chains become graphite, so any other fragments can jam the face, and delay that by over 100 K.", "r²SCAN+rVV10": 300.0, "optB88-vdW": 300.0, "RPBE": 0.0}, {"member": "Rh(EtCp)(cod)", "note": "The model keeps such atoms on top, for another dose to remove, so a real film may be less pure, or that solid. The precursor's carbon has no sink in the model's main runs, so any that stays shuts the face, and limits the growth by assumption. A lack of deposition by the precursor alone, or a window's upper end, is therefore no sign that it's stable. Only bare C atoms and chains become graphite, so any other fragments can jam the face, and delay that by over 100 K. Such swings need the model's uniform layer, and may not be real.", "optB88-vdW": 300.0, "RPBE": 0.0}, {"member": "Rh(Me-amd)(CO)2", "note": "With shared crowding, 0 K. The precursor's own deposition leaves 100 K of rev-vdW-DF2's window if its carbon can also become graphite with no barrier. At 225 °C rev-vdW-DF2 favours solid C after Rh(Me-amd)(CO)2, by 1.06 eV an atom; and RhO2 after O3, by 1.27 eV an atom. The model keeps such atoms on top, for another dose to remove, so a real film may be less pure, or that solid. Its outcome depends on steps whose tops weren't found. The precursor's carbon has no sink in the model's main runs, so any that stays shuts the face, and limits the growth by assumption. A lack of deposition by the precursor alone, or a window's upper end, is therefore no sign that it's stable. Only bare C atoms and chains become graphite, so any other fragments can jam the face, and delay that by over 100 K. Growth counts as self-limited at 550 °C in RPBE, though it's unlimited at a lower temperature. Only thresholds tell the two apart, so it may still rise in step with the dose.", "r²SCAN+rVV10": 150.0, "optB88-vdW": 150.0, "RPBE": 0.0}, {"member": "Rh(MeCp)(chd)", "note": "With shared crowding, 150 K. The model keeps such atoms on top, for another dose to remove, so a real film may be less pure, or that solid. The precursor's carbon has no sink in the model's main runs, so any that stays shuts the face, and limits the growth by assumption. A lack of deposition by the precursor alone, or a window's upper end, is therefore no sign that it's stable. In the other limit, if its carbon can also become graphite with no barrier, which may be too easy, the precursor alone first goes on depositing at 375 °C in rev-vdW-DF2. Only bare C atoms and chains become graphite, so any other fragments can jam the face, and delay that by over 100 K.", "r²SCAN+rVV10": 300.0, "RPBE": 0.0}, {"member": "Rh(acac)(CO)2", "note": "With shared crowding, 25 K. The precursor's own deposition leaves 100 K of rev-vdW-DF2's window if its carbon can also become graphite with no barrier. The model keeps such atoms on top, for another dose to remove, so a real film may be less pure, or that solid. The precursor's carbon has no sink in the model's main runs, so any that stays shuts the face, and limits the growth by assumption. A lack of deposition by the precursor alone, or a window's upper end, is therefore no sign that it's stable. In the other limit, if its carbon can also become graphite with no barrier, which may be too easy, the precursor alone first goes on depositing at 150 °C in rev-vdW-DF2. Only bare C atoms and chains become graphite, so any other fragments can jam the face, and delay that by over 100 K.", "RPBE": 375.0}, {"member": "Rh(acac)(cod)", "note": "With shared crowding, 100 K. The precursor's own deposition leaves 225 K of rev-vdW-DF2's window if its carbon can also become graphite with no barrier. The model keeps such atoms on top, for another dose to remove, so a real film may be less pure, or that solid. The precursor's carbon has no sink in the model's main runs, so any that stays shuts the face, and limits the growth by assumption. A lack of deposition by the precursor alone, or a window's upper end, is therefore no sign that it's stable. In the other limit, if its carbon can also become graphite with no barrier, which may be too easy, the precursor alone first goes on depositing at 375 °C in rev-vdW-DF2. Only bare C atoms and chains become graphite, so any other fragments can jam the face, and delay that by over 100 K. Such swings need the model's uniform layer, and may not be real.", "r²SCAN+rVV10": 300.0, "optB88-vdW": 300.0, "RPBE": 0.0}, {"member": "Rh(acac)3", "note": "The precursor's own deposition leaves 100 K of rev-vdW-DF2's window if its carbon can also become graphite with no barrier. The model keeps such atoms on top, for another dose to remove, so a real film may be less pure, or that solid. The precursor's carbon has no sink in the model's main runs, so any that stays shuts the face, and limits the growth by assumption. A lack of deposition by the precursor alone, or a window's upper end, is therefore no sign that it's stable. In the other limit, if its carbon can also become graphite with no barrier, which may be too easy, the precursor alone first goes on depositing at 225 °C in rev-vdW-DF2. Only bare C atoms and chains become graphite, so any other fragments can jam the face, and delay that by over 100 K.", "rev-vdW-DF2": 300.0, "optB88-vdW": 300.0, "RPBE": 0.0}, {"member": "Rh(cod)Cp", "note": "With shared crowding, 100 K. At 300 °C rev-vdW-DF2 favours solid C after Rh(cod)Cp, by 0.87 eV an atom; and RhO2 after O3, by 1.18 eV an atom. The model keeps such atoms on top, for another dose to remove, so a real film may be less pure, or that solid. The precursor's carbon has no sink in the model's main runs, so any that stays shuts the face, and limits the growth by assumption. A lack of deposition by the precursor alone, or a window's upper end, is therefore no sign that it's stable. In the other limit, if its carbon can also become graphite with no barrier, which may be too easy, the precursor alone first goes on depositing at 375 °C in rev-vdW-DF2. Only bare C atoms and chains become graphite, so any other fragments can jam the face, and delay that by over 100 K. At 150 °C in rev-vdW-DF2; 150 °C in optB88-vdW the cycles don't settle, but swing, and their mean is given. Such swings need the model's uniform layer, and may not be real.", "RPBE": 0.0}, {"member": "Rh(hfac)(CO)2", "note": "With shared crowding, 150 K. At 225 °C rev-vdW-DF2 favours solid C after Rh(hfac)(CO)2, by 0.74 eV an atom; and RhO2 after O3, by 1.27 eV an atom. The model keeps such atoms on top, for another dose to remove, so a real film may be less pure, or that solid. The precursor's carbon has no sink in the model's main runs, so any that stays shuts the face, and limits the growth by assumption. A lack of deposition by the precursor alone, or a window's upper end, is therefore no sign that it's stable. In the other limit, if its carbon can also become graphite with no barrier, which may be too easy, the precursor alone still stops up to 650 °C in rev-vdW-DF2. Other residues, or fragments that don't reach bare C, can still shut the face, so that is no sign of stability either.", "rev-vdW-DF2": 375.0, "RPBE": 300.0}, {"member": "RhCp(CO)2", "note": "The model keeps such atoms on top, for another dose to remove, so a real film may be less pure, or that solid. Its outcome depends on steps whose tops weren't found. The precursor's carbon has no sink in the model's main runs, so any that stays shuts the face, and limits the growth by assumption. A lack of deposition by the precursor alone, or a window's upper end, is therefore no sign that it's stable. In the other limit, if its carbon can also become graphite with no barrier, which may be too easy, the precursor alone first goes on depositing at 400 °C in rev-vdW-DF2. Only bare C atoms and chains become graphite, so any other fragments can jam the face, and delay that by over 100 K.", "RPBE": 300.0}, {"member": "RhH(CO)4", "note": "With shared crowding, 0 K. At 75 °C rev-vdW-DF2 favours solid RhO2 after O3, by 1.46 eV an atom. The model keeps such atoms on top, for another dose to remove, so a real film may be less pure, or that solid. The precursor's carbon has no sink in the model's main runs, so any that stays shuts the face, and limits the growth by assumption. A lack of deposition by the precursor alone, or a window's upper end, is therefore no sign that it's stable. In the other limit, if its carbon can also become graphite with no barrier, which may be too easy, the precursor alone first goes on depositing at 75 °C in rev-vdW-DF2. Only bare C atoms and chains become graphite, so any other fragments can jam the face, and delay that by over 100 K.", "RPBE": 0.0}, {"member": "RhH(PF3)4", "note": "Only thresholds tell the two apart, so it may still rise in step with the dose. ", "rev-vdW-DF2": 0.0, "r²SCAN+rVV10": 0.0, "RPBE": 0.0}, {"member": "[RhCl(CO)2]2", "note": "With shared crowding, 100 K. The model keeps such atoms on top, for another dose to remove, so a real film may be less pure, or that solid. The precursor's carbon has no sink in the model's main runs, so any that stays shuts the face, and limits the growth by assumption. A lack of deposition by the precursor alone, or a window's upper end, is therefore no sign that it's stable. Only bare C atoms and chains become graphite, so any other fragments can jam the face, and delay that by over 100 K. RhCl3 (which is assumed to be as volatile as RhI3) leaves as fast as its vapour pressure in the model allows at 475 to 650 °C in rev-vdW-DF2; 550 to 650 °C in r²SCAN+rVV10; 525 to 650 °C in optB88-vdW. That rate is an upper bound, and the pressure can be several powers of ten off, so any etching, onset or end of growth there is unsure. At 75 to 100 °C in rev-vdW-DF2 the cycles don't settle, but swing, and their mean is given. Such swings need the model's uniform layer, and may not be real. At 75 °C in optB88-vdW the face grows under a layer of RhCl3*, whose volatility is assumed and whose size is rough, so that growth may be false.", "optB88-vdW": 225.0}, {"member": "[RhCl(PF3)2]2", "note": "With shared crowding, 225 K. The model keeps such atoms on top, for another dose to remove, so a real film may be less pure, or that solid. RhCl3 (which is assumed to be as volatile as RhI3) leaves as fast as its vapour pressure in the model allows at 550 to 625 °C in r²SCAN+rVV10; 525 °C in optB88-vdW. That rate is an upper bound, and the pressure can be several powers of ten off, so any etching, onset or end of growth there is unsure. Such swings need the model's uniform layer, and may not be real."}]}]}